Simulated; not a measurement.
{"reaction": "CH3CH2SH + SiCl(OSiH3)3 → HCl + Si(OSiH3)3(SCH2CH3)", "site": "SiCl(OSiH3)3 stands for a chloride. The surface is silica.", "what": "Exchange. It breaks H–S and Si–Cl, and makes H–Cl and Si–S.", "about": "In area-selective deposition, unwanted growth often starts at a few sites or flaws of the surface that should stay bare. This is one first reaction at such a site, of a precursor, a fragment of one, an inhibitor, a co-reactant or a by-product. The second reactant is a small molecule that stands for one site of a surface, and its other groups only cap the bonds that would go on into the solid. It's free in the gas, so it lacks the solid's stiffness, crowding and neighbouring sites, and a cap that bends round and binds can set a value or a trend. Each molecule is taken as a monomer, though some dimerise, as many of Al's do. The entropies and rates are those of two free molecules, so they don't give a chance of sticking to a surface. The reaction was listed by rule, so the same pair may react faster in another way, and its molecules may never have been made. A complex may be held by a cap, and needn't be the lowest. Formulas show which atoms were joined at the start, and no multiple bonds.", "method": {"program": "PySCF 2.15.1, in Gaussian basis sets with density fitting. Elements beyond Kr have scalar-relativistic core potentials, and lighter ones no relativity.", "search": "The learned potential OrbMol-v2 searched each molecule's shapes, conformers and spins. It sought the path from random guesses with the bonds half made, and by drawing the free molecules together, and followed each saddle down on both sides. Isomers of one complex are taken to interconvert freely.", "structures": "The lowest few forms of each molecule and the lowest path's saddles were relaxed in ωB97X-D3(BJ), in def2-TZVP with def2-SVP on C and H. So were that path's intermediates, and the reactants' complex and the deepest one where the potential binds them by over 34 kJ/mol, in one whole spin. That functional also gave the harmonic vibrations (by finite differences), the dipoles, the Mayer bond orders and the Hirshfeld charges, whose free atoms are spherical, spin-restricted Hartree–Fock ones.", "energies": "Single points on those structures in def2-TZVPD, with no counterpoise correction. ωB97M-V is the main method, and each molecule has the spin that is lowest in it. Open shells are unrestricted, and so is a singlet saddle, pair's complex or molecule with a partly filled d shell, where ωB97X-D3(BJ) finds that lower. Those states were tested for stability only in that functional, from which the others start. The d⁰ molecules of Cr, Ru and Os were tested too, unless a doubt says otherwise, but are taken as open shells only where all four functionals prefer that by 8 kJ/mol or more, since exact exchange favours it. Other singlet molecules are restricted and untested. r²SCAN has no exact exchange, and usually puts barriers too low. Spin–orbit coupling is left out, but for the levels of free O, OH and halogen atoms, which are from separate first-order PBE0 runs in our DFT code.", "thermal_terms": "Ideal gases at 1 bar, of rigid rotors with unscaled harmonic vibrations, each in one conformer. The entropy of modes under about 100 cm⁻¹ is damped by Grimme's formula. All the methods share these terms.", "rates": "Transition-state theory from the free reactants over each saddle, with Eckart's tunnelling. That is in series with their meeting, as hard spheres 5 Å across, and with the products' parting, by detailed balance with such a meeting (or for a single product, with its falling apart at kT/h). They're forward rates, in the limit of high pressure, with any complex in a steady state. An error of 10 kJ/mol changes one eightfold at 300 °C. The shared entropies' error can be tenfold too, and isn't in the spread."}, "known_errors": ["Against measurements on small molecules, ωB97M-V missed three of our five marks. Its reaction enthalpies are off by 7 kJ/mol on average (8%) in 27 cases with no transition metal, which passed, and by 20 (24%) in 14 with one, which missed. Its 16 rates of abstraction are off threefold on average, which passed. Its 12 other rates are off twentyfold, and their changes between like cases by 106%, which missed. The worst are its only two of transition metals: Ti(NMe2)4 with NH3 is ten million times too slow, for no known reason, and Fe(CO)4 with H2, which changes spin, 20,000 times too fast. Its 20 activation energies are off by 7 kJ/mol (42%), which missed. In that order CCSD(T), which lacks that Ti case, is off by 6%, 16%, elevenfold, eightfold and 21%. Four more cases have no calculated rate. Nearly all the rates are of silanes and germanes, and none is of Mo, W, Ru, Rh or Ir, nor of an exchange between centres, a silylation, an addition to an oxo or a transfer of O.", "In 47 random cases with a rate, most of them small, a separate search from other random starts gave one over ten times higher in 1 (2%), by 300,000 times, and over ten times lower in 2.", "DFT refines only the potential's lowest saddle for a stage, unless that fails. ", "No site's model was checked against a measurement on a surface. So a small difference between two sites may be chance."], "molecules": {"CH3CH2SH": {"spin": "singlet", "reacting_bonds": ["H–S 1.34 Å, order 0.97"], "dipole_D": 1.69, "symmetry_number": 1}, "SiCl(OSiH3)3": {"spin": "singlet", "reacting_bonds": ["Si–Cl 2.06 Å, order 1.12"], "charges_e": ["Si +0.57"], "dipole_D": 0.12, "symmetry_number": 3}, "HCl": {"spin": "singlet", "reacting_bonds": ["H–Cl 1.28 Å, order 0.99"], "dipole_D": 1.26, "symmetry_number": 1}, "Si(OSiH3)3(SCH2CH3)": {"spin": "singlet", "reacting_bonds": ["Si–S 2.11 Å, order 1.16"], "charges_e": ["Si +0.52"], "dipole_D": 1.53, "symmetry_number": 1}}, "reaction_enthalpy_at_298_K_kJ_mol": {"ωB97M-V": 39.4, "PW6B95-D3(BJ)": 36.6, "PBE0-D3(BJ)": 34.7, "r²SCAN-D4": 39.1, "range": "4.7 kJ/mol, 13% of their mean size", "signs": "agree"}, "of_which_zero_point_kJ_mol": -2.8, "reaction_entropy_at_298_K_J_mol_K": -45.8, "ωB97M-V_reaction_free_energy_at_1_bar_kJ_mol": {"100 °C": 56.8, "200 °C": 61.6, "300 °C": 66.3, "400 °C": 71.0}, "paths": [{"whole_spin": "singlet", "tries": 200, "path": "The lowest found. A lower one may exist.", "stages": [{"saddle_between": "the reactants' complex and the products' complex, by descents on the potential, whose saddle is like this one", "imaginary_mode_cm-1": "155i", "enthalpy_over_the_free_reactants_at_298_K_kJ_mol": {"ωB97M-V": 101.1, "PW6B95-D3(BJ)": 92.3, "PBE0-D3(BJ)": 88.3, "r²SCAN-D4": 92.5, "range": "12.8 kJ/mol, 14% of their mean size", "signs": "agree"}, "of_which_zero_point_kJ_mol": 6.4, "entropy_at_298_K_J_mol_K": -221.2, "parting": ["H–S 1.37 Å, order 0.84", "Si–Cl 2.86 Å, order 0.30"], "forming": ["H–Cl 2.06 Å, order 0.13", "Si–S 2.24 Å, order 0.80"], "charge_on_the_first_reactants_atoms_e": 0.42, "structure_Å": "C 0.00 0.00 0.00; H -0.12 -0.22 1.07; H -0.98 -0.11 -0.48; H 0.68 -0.75 -0.43; C 0.52 1.41 -0.23; H 0.72 1.62 -1.29; H -0.19 2.17 0.14; S 2.08 1.79 0.61; H 1.97 1.19 1.84; Si 2.97 -0.50 -2.97; H 4.05 -1.51 -3.00; H 3.00 0.32 -4.21; H 1.65 -1.18 -2.88; O 3.16 0.52 -1.70; Si 3.52 0.24 -0.12; Cl 3.51 0.14 2.73; O 5.02 0.73 0.10; Si 6.21 0.77 1.26; H 7.44 1.06 0.49; H 6.36 -0.54 1.93; H 5.99 1.88 2.21; O 3.10 -1.29 0.09; Si 3.07 -2.50 1.25; H 1.91 -2.35 2.14; H 4.36 -2.63 1.96; H 2.87 -3.72 0.43"}]}], "rates": {"°C": [100, 200, 300, 400], "log10_rate_constant_cm3_per_molecule_and_s": {"ωB97M-V": [-32.0, -28.8, -26.6, -25.0], "PW6B95-D3(BJ)": [-30.8, -27.8, -25.8, -24.3], "PBE0-D3(BJ)": [-30.3, -27.4, -25.4, -24.0], "r²SCAN-D4": [-30.8, -27.8, -25.8, -24.4], "range": [1.7, 1.4, 1.2, 1.0]}, "ωB97M-V_log10_chance_per_collision": [-22.5, -19.3, -17.2, -15.7], "ωB97M-V_limited_at_300_°C_by": "a saddle", "ωB97M-V_tunnelling_factor_at_the_highest_saddle": [1.0, 1.0, 1.0, 1.0]}, "run_times": ["search over shapes, conformers and spins, with the learned potential OrbMol-v2, 4 runs (2 to 24 atoms): 10 to 166 s each on 4 vCPUs (AMD EPYC, Intel Xeon).", "ωB97X-D3(BJ) relaxations and vibrations, and single points in four functionals, in PySCF, 2 runs (2 to 9 atoms): 8 to 141 s each on 4 vCPUs (AMD EPYC).", "ωB97X-D3(BJ) relaxations and vibrations, and single points in four functionals, in PySCF, 2 runs (17 to 24 atoms): 846 to 1,953 s each on 16 vCPUs (AMD EPYC, Intel Xeon).", "search for a reaction's path, with the learned potential OrbMol-v2, 2 runs (26 atoms): 787 to 914 s each on 16 vCPUs (AMD EPYC).", "ωB97X-D3(BJ) saddle search and vibrations, and single points in four functionals, in PySCF (26 atoms): 2,489 s on 16 vCPUs (AMD EPYC)."]}